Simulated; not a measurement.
{"material": "I4₁/amd Mg₂NF(001) on Pnma Ca₂Si(100)", "family": "junctions of semiconductors and insulators", "design": {"substrate": "Ca2Si", "film": "Mg2NF", "fit": 1}, "method": "One abrupt interface between two stoichiometric slabs in vacuum, at 0 K, with the film strained to the substrate. Indices are on the axes of each space group's standard setting. Each crystal was relaxed beforehand in r²SCAN+rVV10 in VASP. The learned potential PET-MAD ranked its faces and endings, and with D3 chose the arrangement, and but for magnetic metals and some other magnets set the film's thinning and inner displacements and each slab's far face, which DFT holds as they are. r²SCAN+rVV10 in our DFT code (PAW, 480 eV, dipole correction) relaxed up to 6 Å on each side of the interface, and the same atoms of each slab alone, for up to three pairs of endings. The values are those of the pair with the highest work of separation less the cost of its two cuts, which is the potential's less what the bare slabs gain in DFT. Band edges are those of the unstrained bulk crystals in HSE06, plus any spin–orbit shift from r²SCAN in VASP, lined up by the atoms' potentials in each slab's middle, and followed to the interface along any field there.", "check_against_measurements": {"summary": "The valence offsets were compared with published measurements on 103 pairs, whatever face was measured, and the conduction offsets on 40, many of them derived from measured gaps. They were 0.91 and 0.93 eV off (root mean square). Half of the valence offsets were within 0.38 eV, but 19 missed by over 1 eV, and the worst by 3.9 eV. Sorted afterwards, those with a face that is said to be made neutral by a partly filled plane, or with a warning of a field, did no better than predicting no change, and those with a gap of over 6 eV were about 1.2 eV off. The work and the dipole are unchecked. About a fifth of the library was added after this comparison: most of its magnets, ordered alloys and semimetals, every crystal of over 24 atoms, and those with Pr, Nd or a noble gas.", "properties": {"valence offset": {"bar": "missed, with a mean error in a change of 0.92 eV, against a bar of 0.35 and 1.76 for predicting no change", "least_change_taken_as_resolved": "0.95 eV"}, "conduction offset": {"bar": "missed, with a mean error in a change of 0.70 eV, against a bar of 0.35 and 1.42 for predicting no change", "least_change_taken_as_resolved": "0.95 eV"}}}, "known_limit": "Our DFT code often warns that a k-mesh, which is shifted off Γ, lacks the crystal's symmetry. For 107 bulk crystals with that warning, the HSE06 gaps were within 0.1 eV of VASP's. Its effect on the slabs is untested.", "warnings": ["Nothing tests how far the two crystals would react in time, or whether this interface could be grown. Other faces, endings or oxygen contents can give very different values."], "caution": "Some of these results are doubtful; see the notes after them.", "substrate": {"formula": "Ca2Si", "space_group": "Pnma", "lattice_lengths_A": [7.59, 4.809, 8.998], "face": "(100)", "cells_in_the_ending": 1, "outer_planes_before_relaxing": "Ca, Ca at 1.0 Å, Si₂ at 1.8 Å, Ca at 2.5 Å (the cut goes through a plane of Ca₂, and leaves it partly filled, with Ca)", "on_the_relaxed_bare_face": "each element's outermost atom lies at a depth of 0.0 Å for Ca and 1.1 Å for Si", "hse06_gap_eV": 0.68, "r2scan_rvv10_gap_without_spin_orbit_coupling_eV": 0.5, "spin_orbit_coupling_included": false, "bare_ionisation_energy_eV": 2.46, "bare_electron_affinity_eV": 1.78}, "film": {"formula": "Mg2NF", "space_group": "I4_1/amd", "lattice_lengths_A": [4.156, 4.156, 9.986], "face": "(001)", "cells_in_the_ending": 1, "outer_planes_before_relaxing": "Mg, NF at 0.4 Å, Mg at 0.7 Å, Mg at 2.5 Å", "on_the_relaxed_bare_face": "each element's outermost atom lies at a depth of 0.0 Å for Mg, 0.2 Å for N and 0.2 Å for F", "note": "The lattice lengths are the unstrained crystal's, and the bare levels the strained film's.", "hse06_gap_eV": 3.67, "r2scan_rvv10_gap_without_spin_orbit_coupling_eV": 2.93, "spin_orbit_coupling_included": false, "bare_ionisation_energy_eV": 5.26, "bare_electron_affinity_eV": 1.59}, "fit": "5 cells of Mg₂NF(001) on 2 of Ca₂Si(100), with [2-10] along [001], in 86.5 Å² and 232 atoms; the film is strained by +3.5% and −3.2% in the plane and +0.0% along its normal", "values": {"valence_offset_eV": -2.58, "conduction_offset_eV": 0.41, "work_of_separation_J_per_m2": 1.08, "shortest_distance_across_A": 2.33, "interface_dipole_eV": 0.23, "alignment": "straddling (type I), with the lower conduction edge in Ca₂Si and the higher valence edge in Ca₂Si"}, "standard_errors": {}, "definitions": {"valence_offset_eV": "The film's valence edge less the substrate's.", "conduction_offset_eV": "The film's conduction edge less the substrate's.", "work_of_separation_J_per_m2": "The energy to part the interface into two relaxed slabs, with the film still strained.", "shortest_distance_across_A": "The shortest distance between an atom of the substrate and one of the film.", "interface_dipole_eV": "How far joining raises the film's levels against the substrate's, from where a common vacuum level puts them."}, "search": ["the learned potential PET-MAD, with D3's dispersion, relaxed 32 placings, and has a work of separation of 1.20 J/m² for this one", "Ca₂Si ends, before relaxing and in one cell of its face, in Ca, Ca at 1.0 Å, Si₂ at 1.8 Å, Ca at 2.5 Å (the cut goes through a plane of Ca₂, and leaves it partly filled, with Ca)", "Mg₂NF ends, before relaxing and in one cell of its face, in Mg, NF at 0.4 Å, Mg at 0.7 Å, Mg at 2.5 Å"], "other_endings": [], "bonding": "shortest distance across 2.33 Å (N–Ca, the film's atom first); contacts within 1.17 times their covalent radii and 0.7 Å of both atoms' shortest: N–Ca 4.6 per nm² at 2.33–2.51 Å, Mg–Si 2.3 per nm² at 2.80–2.91 Å, Mg–Ca 3.5 per nm² at 2.94–3.18 Å", "structure": {"cell_A": [[0.0, 8.998, 0.0], [-9.618, 0.0, 0.0], [0.0, 0.0, 56.0]], "symbols": "Ca Ca Si Si Ca Ca Ca Ca Si Si Ca Ca Ca Ca Si Si Ca Ca Ca Ca Si Si Ca Ca Ca Ca Si Si Ca Ca Ca Ca Si Si Ca Ca Ca Ca Si Si Ca Ca Ca Ca Si Si Ca Ca Ca Ca Si Si Ca Ca Ca Ca Si Si Ca Ca Ca Ca Si Si Ca Ca Ca Ca Si Si Ca Ca Mg N F Mg Mg N F Mg Mg N F Mg Mg N F Mg Mg N F Mg Mg N F Mg Mg N F Mg Mg N F Mg Mg N F Mg Mg N F Mg Mg N F Mg Mg N F Mg Mg N F Mg Mg N F Mg Mg N F Mg Mg N F Mg Mg N F Mg Mg N F Mg Mg N F Mg Mg N F Mg Mg N F Mg Mg N F Mg Mg N F Mg Mg N F Mg Mg N F Mg Mg N F Mg Mg N F Mg Mg N F Mg Mg N F Mg Mg N F Mg Mg N F Mg Mg N F Mg Mg N F Mg Mg N F Mg Mg N F Mg Mg N F Mg Mg N F Mg Mg N F Mg Mg N F Mg Mg N F Mg", "substrate_atoms": 72, "positions_from_the_learned_potential_A": [[-3.61, 7.29, 7.16], [-3.61, 3.65, 7.63], [-1.2, 5.55, 8.27], [-3.61, 0.95, 8.69], [-1.2, 8.47, 9.33], [-1.2, 2.9, 10.21], [-3.6, 6.11, 10.57], [-3.61, 0.68, 11.65], [-1.2, 8.06, 12.31], [-3.61, 3.56, 12.36], [-1.2, 5.18, 13.06], [-1.2, 1.61, 14.09], [-3.61, 7.39, 14.38], [-3.61, 3.82, 15.4], [-1.2, 5.44, 16.11], [-3.61, 0.94, 16.15], [-1.2, 8.32, 16.86], [-1.2, 2.89, 17.88], [-3.61, 6.11, 18.17], [-3.61, 0.68, 19.2], [-1.2, 8.06, 19.9], [-3.61, 3.56, 19.95], [-1.2, 5.18, 20.65], [-1.2, 1.61, 21.68], [-3.61, 7.39, 21.97], [-3.61, 3.82, 22.99], [-1.2, 5.44, 23.7], [-3.61, 0.9, 23.64], [-1.16, 8.35, 24.45], [-1.09, 2.84, 25.4], [-3.64, 6.01, 25.62], [-3.56, 0.7, 26.59], [-1.23, 8.18, 27.46], [-3.74, 3.7, 27.56], [-3.28, 6.65, 28.72], [-1.31, 2.62, 28.77], [-8.42, 7.29, 7.16], [-8.42, 3.65, 7.63], [-6.01, 5.55, 8.27], [-8.42, 0.95, 8.69], [-6.01, 8.47, 9.33], [-6.01, 2.9, 10.21], [-8.41, 6.11, 10.57], [-8.42, 0.68, 11.65], [-6.01, 8.06, 12.31], [-8.42, 3.56, 12.36], [-6.01, 5.18, 13.06], [-6.01, 1.61, 14.09], [-8.42, 7.39, 14.38], [-8.42, 3.82, 15.4], [-6.01, 5.44, 16.11], [-8.42, 0.94, 16.15], [-6.01, 8.32, 16.86], [-6.01, 2.89, 17.88], [-8.42, 6.11, 18.17], [-8.42, 0.68, 19.2], [-6.01, 8.06, 19.9], [-8.42, 3.56, 19.95], [-6.01, 5.18, 20.65], [-6.01, 1.61, 21.68], [-8.42, 7.39, 21.97], [-8.42, 3.82, 22.99], [-6.01, 5.44, 23.7], [-8.41, 0.98, 23.79], [-6.11, 8.28, 24.58], [-6.14, 3.01, 25.53], [-8.99, 5.98, 26.17], [-8.35, 0.49, 27.15], [-5.79, 8.08, 27.62], [-8.4, 3.44, 27.69], [-6.46, 5.34, 28.56], [-5.57, 1.85, 28.83], [-6.95, 5.2, 48.84], [-5.03, 6.1, 48.59], [-5.99, 3.4, 48.71], [-0.22, 6.1, 48.32], [-5.03, 6.1, 46.49], [-4.07, 4.3, 46.08], [-6.95, 5.2, 46.19], [-7.91, 7.0, 45.73], [-4.07, 4.3, 43.98], [-5.99, 3.4, 43.62], [-5.03, 6.1, 43.56], [-6.95, 5.2, 43.24], [-5.99, 3.4, 41.49], [-6.95, 5.2, 41.1], [-4.07, 4.3, 41.16], [-8.88, 4.3, 40.74], [-6.95, 5.2, 38.98], [-5.03, 6.1, 38.63], [-5.99, 3.4, 38.56], [-0.22, 6.1, 38.24], [-5.03, 6.1, 36.49], [-4.07, 4.3, 36.1], [-6.95, 5.2, 36.17], [-7.91, 7.0, 35.75], [-4.05, 4.32, 33.95], [-6.01, 3.4, 33.66], [-5.03, 6.11, 33.38], [-7.05, 5.17, 33.31], [-6.05, 3.41, 31.57], [-6.89, 5.21, 30.99], [-0.17, 6.07, 30.84], [-8.81, 4.23, 30.46], [-3.11, 7.0, 48.84], [-1.18, 7.9, 48.59], [-2.14, 5.2, 48.71], [-5.99, 7.9, 48.32], [-1.18, 7.9, 46.49], [-0.22, 6.1, 46.08], [-3.11, 7.0, 46.19], [-4.07, 8.8, 45.73], [-0.22, 6.1, 43.98], [-2.14, 5.2, 43.62], [-1.18, 7.9, 43.56], [-3.11, 7.0, 43.24], [-2.14, 5.2, 41.49], [-3.1, 7.0, 41.1], [-0.22, 6.1, 41.16], [-5.03, 6.1, 40.74], [-3.1, 7.0, 38.98], [-1.18, 7.9, 38.63], [-2.14, 5.2, 38.56], [-5.99, 7.9, 38.24], [-1.18, 7.9, 36.49], [-0.22, 6.1, 36.1], [-3.1, 7.0, 36.17], [-4.07, 8.8, 35.75], [-0.22, 6.09, 34.05], [-2.1, 5.22, 33.6], [-1.18, 7.9, 33.7], [-2.98, 7.06, 33.22], [-1.99, 5.25, 31.44], [-3.1, 6.97, 31.01], [-5.99, 7.9, 31.57], [-5.03, 6.12, 31.3], [-5.03, 1.6, 48.84], [-3.11, 2.5, 48.59], [-4.07, 8.79, 48.71], [-7.91, 2.5, 48.32], [-3.1, 2.5, 46.49], [-2.14, 0.7, 46.08], [-5.03, 1.6, 46.19], [-5.99, 3.4, 45.73], [-2.14, 0.7, 43.98], [-4.07, 8.8, 43.62], [-3.1, 2.5, 43.56], [-5.03, 1.6, 43.24], [-4.07, 8.8, 41.49], [-5.03, 1.6, 41.1], [-2.14, 0.7, 41.16], [-6.95, 0.7, 40.74], [-5.03, 1.6, 38.98], [-3.1, 2.5, 38.63], [-4.07, 8.8, 38.56], [-7.91, 2.5, 38.24], [-3.1, 2.5, 36.49], [-2.14, 0.7, 36.1], [-5.03, 1.6, 36.17], [-5.99, 3.4, 35.75], [-2.14, 0.72, 34.02], [-4.03, 8.81, 33.61], [-3.11, 2.51, 33.32], [-5.03, 1.59, 33.3], [-4.02, 8.82, 31.39], [-5.11, 1.62, 31.1], [-7.92, 2.51, 31.41], [-7.02, 0.63, 31.2], [-1.18, 3.4, 48.84], [-8.88, 4.3, 48.59], [-0.22, 1.6, 48.71], [-4.07, 4.3, 48.32], [-8.87, 4.3, 46.49], [-7.91, 2.5, 46.08], [-1.18, 3.4, 46.19], [-2.14, 5.2, 45.73], [-7.91, 2.5, 43.98], [-0.22, 1.6, 43.62], [-8.88, 4.3, 43.56], [-1.18, 3.4, 43.24], [-0.22, 1.6, 41.49], [-1.18, 3.4, 41.1], [-7.91, 2.5, 41.16], [-3.1, 2.5, 40.74], [-1.18, 3.4, 38.98], [-8.88, 4.3, 38.63], [-0.22, 1.6, 38.56], [-4.07, 4.3, 38.24], [-8.87, 4.3, 36.49], [-7.91, 2.5, 36.1], [-1.18, 3.4, 36.17], [-2.14, 5.2, 35.75], [-7.93, 2.48, 34.0], [-0.24, 1.6, 33.65], [-8.88, 4.28, 33.62], [-1.12, 3.43, 33.24], [-0.21, 1.58, 31.55], [-1.17, 3.36, 31.03], [-4.09, 4.32, 31.57], [-3.19, 2.58, 31.11], [-8.88, 8.8, 48.84], [-6.95, 0.7, 48.59], [-7.92, 7.0, 48.71], [-2.14, 0.7, 48.32], [-6.95, 0.7, 46.49], [-5.99, 7.9, 46.08], [-8.88, 8.8, 46.19], [-0.22, 1.6, 45.73], [-5.99, 7.9, 43.98], [-7.91, 7.0, 43.62], [-6.95, 0.7, 43.56], [-8.88, 8.8, 43.24], [-7.91, 7.0, 41.49], [-8.87, 8.8, 41.1], [-5.99, 7.9, 41.16], [-1.18, 7.9, 40.74], [-8.87, 8.8, 38.98], [-6.95, 0.7, 38.63], [-7.91, 7.0, 38.56], [-2.14, 0.7, 38.24], [-6.95, 0.7, 36.49], [-5.99, 7.9, 36.1], [-8.88, 8.8, 36.17], [-0.22, 1.6, 35.75], [-5.99, 7.89, 33.94], [-7.94, 6.97, 33.63], [-6.95, 0.69, 33.41], [-8.97, 8.74, 33.29], [-7.99, 6.96, 31.44], [-8.89, 8.8, 31.18], [-2.2, 0.76, 31.0], [-0.97, 8.03, 30.29]], "relaxed_positions_A": [[-3.61, 7.29, 7.16], [-3.61, 3.65, 7.63], [-1.2, 5.55, 8.27], [-3.61, 0.95, 8.69], [-1.2, 8.47, 9.33], [-1.2, 2.9, 10.21], [-3.6, 6.11, 10.57], [-3.61, 0.68, 11.65], [-1.2, 8.06, 12.31], [-3.61, 3.56, 12.36], [-1.2, 5.18, 13.06], [-1.2, 1.61, 14.09], [-3.61, 7.39, 14.38], [-3.61, 3.82, 15.4], [-1.2, 5.44, 16.11], [-3.61, 0.94, 16.15], [-1.2, 8.32, 16.86], [-1.2, 2.89, 17.88], [-3.61, 6.11, 18.17], [-3.61, 0.68, 19.2], [-1.2, 8.06, 19.9], [-3.61, 3.56, 19.95], [-1.2, 5.18, 20.65], [-1.2, 1.61, 21.68], [-3.61, 7.39, 21.97], [-3.61, 3.82, 22.99], [-1.2, 5.44, 23.7], [-3.6, 0.92, 23.69], [-1.16, 8.34, 24.46], [-1.08, 2.83, 25.39], [-3.63, 6.0, 25.64], [-3.55, 0.71, 26.65], [-1.21, 8.16, 27.47], [-3.74, 3.69, 27.68], [-3.28, 6.65, 28.75], [-1.26, 2.58, 28.78], [-8.42, 7.29, 7.16], [-8.42, 3.65, 7.63], [-6.01, 5.55, 8.27], [-8.42, 0.95, 8.69], [-6.01, 8.47, 9.33], [-6.01, 2.9, 10.21], [-8.41, 6.11, 10.57], [-8.42, 0.68, 11.65], [-6.01, 8.06, 12.31], [-8.42, 3.56, 12.36], [-6.01, 5.18, 13.06], [-6.01, 1.61, 14.09], [-8.42, 7.39, 14.38], [-8.42, 3.82, 15.4], [-6.01, 5.44, 16.11], [-8.42, 0.94, 16.15], [-6.01, 8.32, 16.86], [-6.01, 2.89, 17.88], [-8.42, 6.11, 18.17], [-8.42, 0.68, 19.2], [-6.01, 8.06, 19.9], [-8.42, 3.56, 19.95], [-6.01, 5.18, 20.65], [-6.01, 1.61, 21.68], [-8.42, 7.39, 21.97], [-8.42, 3.82, 22.99], [-6.01, 5.44, 23.7], [-8.4, 0.99, 23.83], [-6.09, 8.27, 24.57], [-6.14, 3.01, 25.5], [-8.95, 5.97, 26.19], [-8.34, 0.49, 27.07], [-5.79, 8.05, 27.62], [-8.34, 3.39, 27.71], [-6.43, 5.33, 28.58], [-5.65, 1.84, 28.83], [-6.96, 5.2, 48.87], [-5.04, 6.09, 48.62], [-6.0, 3.39, 48.74], [-0.23, 6.1, 48.35], [-5.04, 6.1, 46.52], [-4.08, 4.29, 46.11], [-6.96, 5.2, 46.22], [-7.93, 7.0, 45.76], [-4.08, 4.3, 44.01], [-6.0, 3.4, 43.65], [-5.04, 6.09, 43.59], [-6.96, 5.2, 43.27], [-6.0, 3.4, 41.52], [-6.96, 5.2, 41.13], [-4.08, 4.3, 41.19], [-8.89, 4.3, 40.77], [-6.96, 5.2, 39.01], [-5.04, 6.1, 38.66], [-6.0, 3.39, 38.59], [-0.23, 6.1, 38.27], [-5.04, 6.1, 36.52], [-4.08, 4.3, 36.13], [-6.96, 5.2, 36.2], [-7.92, 7.0, 35.78], [-4.06, 4.31, 33.94], [-6.02, 3.4, 33.7], [-5.04, 6.1, 33.41], [-7.06, 5.16, 33.31], [-6.07, 3.4, 31.59], [-6.91, 5.21, 31.04], [-0.17, 6.07, 30.93], [-8.82, 4.22, 30.46], [-3.12, 7.0, 48.87], [-1.19, 7.89, 48.62], [-2.16, 5.19, 48.74], [-6.0, 7.9, 48.35], [-1.19, 7.89, 46.52], [-0.23, 6.09, 46.11], [-3.12, 7.0, 46.22], [-4.08, 8.8, 45.76], [-0.23, 6.1, 44.01], [-2.15, 5.2, 43.65], [-1.19, 7.89, 43.59], [-3.12, 7.0, 43.27], [-2.15, 5.2, 41.52], [-3.12, 7.0, 41.13], [-0.23, 6.1, 41.19], [-5.04, 6.1, 40.77], [-3.12, 7.0, 39.01], [-1.19, 7.9, 38.66], [-2.15, 5.19, 38.59], [-6.0, 7.9, 38.27], [-1.19, 7.9, 36.52], [-0.23, 6.1, 36.13], [-3.12, 7.0, 36.2], [-4.08, 8.8, 35.78], [-0.23, 6.08, 34.06], [-2.11, 5.22, 33.64], [-1.19, 7.9, 33.74], [-2.99, 7.06, 33.23], [-2.0, 5.25, 31.45], [-3.13, 6.96, 31.05], [-6.0, 7.89, 31.65], [-5.04, 6.11, 31.32], [-5.04, 1.6, 48.87], [-3.12, 2.5, 48.62], [-4.08, 8.79, 48.74], [-7.93, 2.5, 48.35], [-3.11, 2.5, 46.52], [-2.15, 0.7, 46.11], [-5.04, 1.6, 46.22], [-6.0, 3.4, 45.76], [-2.15, 0.7, 44.01], [-4.08, 8.8, 43.65], [-3.12, 2.49, 43.59], [-5.04, 1.6, 43.27], [-4.08, 8.79, 41.52], [-5.04, 1.6, 41.13], [-2.15, 0.7, 41.19], [-6.96, 0.7, 40.77], [-5.04, 1.6, 39.01], [-3.12, 2.5, 38.66], [-4.08, 8.79, 38.59], [-7.93, 2.5, 38.27], [-3.12, 2.5, 36.52], [-2.15, 0.7, 36.13], [-5.04, 1.6, 36.2], [-6.0, 3.4, 35.78], [-2.16, 0.72, 34.03], [-4.04, 8.81, 33.65], [-3.12, 2.51, 33.43], [-5.02, 1.59, 33.29], [-4.03, 8.83, 31.38], [-5.14, 1.62, 31.12], [-7.94, 2.51, 31.54], [-7.04, 0.62, 31.22], [-1.19, 3.4, 48.87], [-8.89, 4.3, 48.62], [-0.23, 1.59, 48.74], [-4.08, 4.3, 48.35], [-8.89, 4.3, 46.52], [-7.92, 2.5, 46.11], [-1.19, 3.4, 46.22], [-2.15, 5.2, 45.76], [-7.92, 2.5, 44.01], [-0.23, 1.6, 43.65], [-8.89, 4.29, 43.59], [-1.19, 3.4, 43.27], [-0.23, 1.6, 41.52], [-1.19, 3.4, 41.13], [-7.92, 2.5, 41.19], [-3.12, 2.5, 40.77], [-1.19, 3.4, 39.01], [-8.89, 4.3, 38.66], [-0.23, 1.6, 38.59], [-4.08, 4.3, 38.27], [-8.89, 4.3, 36.52], [-7.92, 2.5, 36.13], [-1.19, 3.4, 36.2], [-2.15, 5.2, 35.78], [-7.94, 2.48, 33.99], [-0.26, 1.59, 33.69], [-8.89, 4.28, 33.63], [-1.16, 3.42, 33.24], [-0.24, 1.57, 31.58], [-1.18, 3.36, 31.05], [-4.1, 4.29, 31.66], [-3.25, 2.62, 30.95], [-8.89, 8.79, 48.87], [-6.96, 0.7, 48.62], [-7.93, 6.99, 48.74], [-2.15, 0.7, 48.35], [-6.96, 0.7, 46.52], [-6.0, 7.89, 46.11], [-8.89, 8.8, 46.22], [-0.23, 1.6, 45.76], [-6.0, 7.89, 44.01], [-7.92, 7.0, 43.65], [-6.96, 0.7, 43.59], [-8.89, 8.8, 43.27], [-7.92, 7.0, 41.52], [-8.89, 8.79, 41.13], [-6.0, 7.9, 41.19], [-1.19, 7.9, 40.77], [-8.89, 8.79, 39.01], [-6.96, 0.7, 38.66], [-7.93, 6.99, 38.59], [-2.15, 0.7, 38.27], [-6.96, 0.7, 36.52], [-6.0, 7.89, 36.13], [-8.89, 8.8, 36.2], [-0.23, 1.6, 35.78], [-6.0, 7.89, 33.94], [-7.96, 6.97, 33.67], [-6.97, 0.69, 33.45], [-8.98, 8.73, 33.31], [-7.99, 6.96, 31.45], [-8.9, 8.8, 31.22], [-2.23, 0.78, 31.04], [-0.92, 8.01, 30.24]], "largest_force_eV_per_A": 0.044}, "notes_on_the_results": {"warnings": ["Ca₂Si's bare levels, and so the dipole, are those of its partly filled plane, and may be far from a real surface's. So may the line-up, where the crystals hardly bond.", "The joined cell has rearranged, moving an atom of Ca in Ca₂Si by 2.6 Å, and another search could end elsewhere."]}, "run_times": ["structure search with the learned potential PET-MAD and D3 (232 atoms): 414 s on 16 vCPUs (AMD EPYC).", "r²SCAN+rVV10 potentials and edges of a bulk crystal in our DFT code, 2 runs (8 to 12 atoms): 4 to 7 s each on 16 vCPUs (AMD EPYC).", "HSE06 band edges of a bulk crystal in our DFT code, 2 runs (8 to 12 atoms): 4 to 19 s each on 16 vCPUs (AMD EPYC, Intel Xeon).", "r²SCAN+rVV10 relaxation of a slab in our DFT code, 3 runs (72 to 232 atoms): 161 to 717 s each on 16 vCPUs (Intel Xeon).", "r²SCAN+rVV10 single point of a slab in our DFT code, 3 runs (72 to 232 atoms): 144 to 695 s each on 16 vCPUs (Intel Xeon)."]}